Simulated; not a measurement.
{"series": "Reactions with H2O2 in the gas: protolysis, by its H–OOH, at a precursor's I", "what_changes": "the precursor, which may be a fragment of one or the product of its earlier exchanges, and may never have been made", "about": "These values are gathered from the members' own records, and the series may have further members that aren't given here. A pair of members is compared in the methods that have both. The methods disagree on it if two put it in opposite orders, each by more than any stated margin, and it's otherwise too close to tell if one is within that margin. Signs are counted likewise. A percentage is null where the mean size is within the margin. Agreement between methods doesn't show that they're right.", "quantities": [{"quantity": "the reaction's enthalpy at 298 K, in kJ/mol", "methods_and_checks": ["Single points in def2-TZVPD in PySCF, on ωB97X-D3(BJ) structures (or in a few cases ωB97X-V's) that the learned potential OrbMol-v2 proposed, with harmonic thermal terms. Each is one reaction of free molecules in the gas, which was listed by rule, and the pair may react faster in another way. Against measurements on small molecules, ωB97M-V missed three of our five marks. Its reaction enthalpies are off by 7 kJ/mol on average (8%) in 27 cases with no transition metal, which passed, and by 20 (24%) in 14 with one, which missed. Its 16 rates of abstraction are off threefold on average, which passed. Its 12 other rates are off twentyfold, and their changes between like cases by 106%, which missed. The worst are its only two of transition metals: Ti(NMe2)4 with NH3 is ten million times too slow, for no known reason, and Fe(CO)4 with H2, which changes spin, 20,000 times too fast. Its 20 activation energies are off by 7 kJ/mol (42%), which missed. In that order CCSD(T), which lacks that Ti case, is off by 6%, 16%, elevenfold, eightfold and 21%. Four more cases have no calculated rate. Nearly all the rates are of silanes and germanes, and none is of Mo, W, Ru, Rh or Ir, nor of an exchange between centres, a silylation, an addition to an oxo or a transfer of O."], "members": [{"member": "CuI + H2O2 → Cu(OOH) + HI", "ωB97M-V": 157.4, "PW6B95-D3(BJ)": 160.3, "PBE0-D3(BJ)": 162.6, "r²SCAN-D4": 138.6}, {"member": "HfI4 + H2O2 → Hf(OOH)I3 + HI", "ωB97M-V": -21.1, "PW6B95-D3(BJ)": -8.7, "PBE0-D3(BJ)": -5.1, "r²SCAN-D4": -23.3}, {"member": "MoI4 + H2O2 → Mo(OOH)I3 + HI (MoI4 as a triplet) (Mo(OOH)I3 as a triplet)", "ωB97M-V": 0.2, "PW6B95-D3(BJ)": 18.4, "PBE0-D3(BJ)": 18.3, "r²SCAN-D4": -0.3}, {"member": "MoO2I2 + H2O2 → MoO2(OOH)I + HI", "ωB97M-V": 10.6, "PW6B95-D3(BJ)": 21.8, "PBE0-D3(BJ)": 23.4, "r²SCAN-D4": 5.5}, {"member": "NbI5 + H2O2 → Nb(OOH)I4 + HI", "ωB97M-V": -43.7, "PW6B95-D3(BJ)": -22.7, "PBE0-D3(BJ)": -21.5, "r²SCAN-D4": -45.2}, {"member": "SiH2I2 + H2O2 → SiH2IOOH + HI", "note": "Its own record has doubts.", "ωB97M-V": -15.2, "PW6B95-D3(BJ)": -8.3, "PBE0-D3(BJ)": -1.4, "r²SCAN-D4": -14.9}, {"member": "TaI5 + H2O2 → Ta(OOH)I4 + HI", "ωB97M-V": -44.1, "PW6B95-D3(BJ)": -26.2, "PBE0-D3(BJ)": -23.1, "r²SCAN-D4": -46.8}, {"member": "TiI4 + H2O2 → Ti(OOH)I3 + HI", "note": "Its own record has doubts.", "ωB97M-V": -24.5, "PBE0-D3(BJ)": -8.9, "r²SCAN-D4": -26.0}], "agreement": {"margin": 4.0, "all methods": {"on_each_member's_sign": {"agree": 6, "disagree": 0, "too_close_to_tell": 2}, "on_each_pair's_order": {"agree": 24, "disagree": 0, "too_close_to_tell": 4}}, "PBE0-D3(BJ) against ωB97M-V": {"on_each_member's_sign": {"agree": 6, "disagree": 0, "too_close_to_tell": 2}, "on_each_pair's_order": {"agree": 25, "disagree": 0, "too_close_to_tell": 3}, "mean_difference": 15.6, "mean_absolute_difference_as_percent_of_the_mean_size": 39.4, "mean_absolute_difference_in_changes_between_members_as_percent_of_their_mean_size": 9.8}, "r²SCAN-D4 against ωB97M-V": {"on_each_member's_sign": {"agree": 7, "disagree": 0, "too_close_to_tell": 1}, "on_each_pair's_order": {"agree": 26, "disagree": 0, "too_close_to_tell": 2}, "mean_difference": -4.0, "mean_absolute_difference_as_percent_of_the_mean_size": 10.3, "mean_absolute_difference_in_changes_between_members_as_percent_of_their_mean_size": 9.1}, "PW6B95-D3(BJ) against ωB97M-V": {"on_each_member's_sign": {"agree": 6, "disagree": 0, "too_close_to_tell": 1}, "on_each_pair's_order": {"agree": 18, "disagree": 0, "too_close_to_tell": 3}, "mean_difference": 12.9, "mean_absolute_difference_as_percent_of_the_mean_size": 31.0, "mean_absolute_difference_in_changes_between_members_as_percent_of_their_mean_size": 11.4}}}, {"quantity": "the enthalpy of the fastest path's highest saddle over the free reactants at 298 K, in kJ/mol", "methods_and_checks": ["Single points in def2-TZVPD in PySCF, on ωB97X-D3(BJ) structures (or in a few cases ωB97X-V's) that the learned potential OrbMol-v2 proposed, with harmonic thermal terms. Each is one reaction of free molecules in the gas, which was listed by rule, and the pair may react faster in another way. Against measurements on small molecules, ωB97M-V missed three of our five marks. Its reaction enthalpies are off by 7 kJ/mol on average (8%) in 27 cases with no transition metal, which passed, and by 20 (24%) in 14 with one, which missed. Its 16 rates of abstraction are off threefold on average, which passed. Its 12 other rates are off twentyfold, and their changes between like cases by 106%, which missed. The worst are its only two of transition metals: Ti(NMe2)4 with NH3 is ten million times too slow, for no known reason, and Fe(CO)4 with H2, which changes spin, 20,000 times too fast. Its 20 activation energies are off by 7 kJ/mol (42%), which missed. In that order CCSD(T), which lacks that Ti case, is off by 6%, 16%, elevenfold, eightfold and 21%. Four more cases have no calculated rate. Nearly all the rates are of silanes and germanes, and none is of Mo, W, Ru, Rh or Ir, nor of an exchange between centres, a silylation, an addition to an oxo or a transfer of O."], "members": [{"member": "HfI4 + H2O2 → Hf(OOH)I3 + HI", "ωB97M-V": -1.5, "PW6B95-D3(BJ)": 2.4, "PBE0-D3(BJ)": 2.7, "r²SCAN-D4": -11.9}, {"member": "MoI4 + H2O2 → Mo(OOH)I3 + HI (MoI4 as a triplet) (Mo(OOH)I3 as a triplet)", "ωB97M-V": 22.6, "PW6B95-D3(BJ)": 30.6, "PBE0-D3(BJ)": 26.5, "r²SCAN-D4": 15.8}, {"member": "MoO2I2 + H2O2 → MoO2(OOH)I + HI", "ωB97M-V": 41.1, "PW6B95-D3(BJ)": 45.2, "PBE0-D3(BJ)": 39.7, "r²SCAN-D4": 22.0}, {"member": "SiH2I2 + H2O2 → SiH2IOOH + HI", "note": "Its own record has doubts.", "ωB97M-V": 51.3, "PW6B95-D3(BJ)": 53.5, "PBE0-D3(BJ)": 46.7, "r²SCAN-D4": 36.3}, {"member": "TaI5 + H2O2 → Ta(OOH)I4 + HI", "ωB97M-V": 16.5, "PW6B95-D3(BJ)": 18.8, "PBE0-D3(BJ)": 21.6, "r²SCAN-D4": 5.3}, {"member": "TiI4 + H2O2 → Ti(OOH)I3 + HI", "note": "Its own record has doubts.", "ωB97M-V": 7.0, "PBE0-D3(BJ)": 0.0, "r²SCAN-D4": -16.8}], "agreement": {"margin": 4.0, "all methods": {"on_each_member's_sign": {"agree": 4, "disagree": 1, "too_close_to_tell": 1}, "on_each_pair's_order": {"agree": 14, "disagree": 1}}, "PBE0-D3(BJ) against ωB97M-V": {"on_each_member's_sign": {"agree": 4, "disagree": 0, "too_close_to_tell": 2}, "on_each_pair's_order": {"agree": 14, "disagree": 0, "too_close_to_tell": 1}, "mean_difference": 0.0333, "mean_absolute_difference_as_percent_of_the_mean_size": 18.7, "mean_absolute_difference_in_changes_between_members_as_percent_of_their_mean_size": 24.8}, "r²SCAN-D4 against ωB97M-V": {"on_each_member's_sign": {"agree": 4, "disagree": 1, "too_close_to_tell": 1}, "on_each_pair's_order": {"agree": 14, "disagree": 1}, "mean_difference": -14.4, "mean_absolute_difference_as_percent_of_the_mean_size": 61.6, "mean_absolute_difference_in_changes_between_members_as_percent_of_their_mean_size": 30.9}, "PW6B95-D3(BJ) against ωB97M-V": {"on_each_member's_sign": {"agree": 4, "disagree": 0, "too_close_to_tell": 1}, "on_each_pair's_order": {"agree": 10, "disagree": 0}, "mean_difference": 4.1, "mean_absolute_difference_as_percent_of_the_mean_size": 15.4, "mean_absolute_difference_in_changes_between_members_as_percent_of_their_mean_size": 10.3}}}]}